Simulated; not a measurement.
{"series": "Adsorption of trimethylsilyl compounds, Me3SiX, on β-Si₃N₄(0001) with 6.0 F and 6.0 NH per nm²", "what_changes": "the group X", "about": "These values are gathered from the members' own records, and the series may have further members that aren't given here. A pair of members is compared in the methods that have both. The methods disagree on it if two put it in opposite orders, each by more than any stated margin, and it's otherwise too close to tell if one is within that margin. Signs are counted likewise. A percentage is null where the mean size is within the margin. Agreement between methods doesn't show that they're right.", "quantities": [{"quantity": "adsorption energy, in eV", "methods_and_checks": ["Plane-wave PAW DFT, with one adsorbate in a periodic slab's cell. A learned potential proposed the poses, r²SCAN+rVV10 relaxed the best, and the other functionals took its lowest structure, which they relaxed again on metals and left as it was elsewhere, so another form may be lower in them. Each value is for the lowest structure found in which the adsorbate stays whole, counted from the clean slab and the free adsorbate, and is negative for binding. A member that reacted in every start, or in effect in its lowest structure, is missing. Reactions weren't searched for and no barrier was calculated, so a member with no remark on a lower product may be only metastable too. Members can also differ in their cell, as each one's coverage shows, and unlike surfaces in their slab's thickness and in how fully they're ended."], "members": [{"member": "SiHMe3", "note": "0.7 per nm²; no bond to the surface; its class is unchecked against measurements", "r²SCAN+rVV10": -0.56, "rev-vdW-DF2": -0.49, "RPBE-D3": -0.54, "HSE06-D3": -0.63, "ωB97M-V": -0.61}, {"member": "SiMe4", "note": "0.7 per nm²; no bond to the surface; its class is unchecked against measurements", "r²SCAN+rVV10": -0.37, "rev-vdW-DF2": -0.31, "RPBE-D3": -0.37, "HSE06-D3": -0.42, "ωB97M-V": -0.4}, {"member": "SiMe3Cl", "note": "0.7 per nm²; no bond to the surface; its class is unchecked against measurements", "r²SCAN+rVV10": -0.46, "rev-vdW-DF2": -0.39, "RPBE-D3": -0.42, "HSE06-D3": -0.51, "ωB97M-V": -0.49}, {"member": "SiMe3(OMe)", "note": "0.7 per nm²; hydrogen-bonded; its class is unchecked against measurements", "r²SCAN+rVV10": -0.52, "rev-vdW-DF2": -0.43, "RPBE-D3": -0.44, "HSE06-D3": -0.55, "ωB97M-V": -0.55}, {"member": "SiMe3(NMe2)", "note": "0.7 per nm²; no bond to the surface; its class is unchecked against measurements", "r²SCAN+rVV10": -0.52, "rev-vdW-DF2": -0.44, "RPBE-D3": -0.49, "HSE06-D3": -0.57, "ωB97M-V": -0.57}, {"member": "SiMe3(NEt2)", "note": "0.7 per nm²; no bond to the surface; its class is unchecked against measurements", "r²SCAN+rVV10": -0.59, "rev-vdW-DF2": -0.47, "RPBE-D3": -0.54, "HSE06-D3": -0.63, "ωB97M-V": -0.65}, {"member": "SiMe3(NC4H8)", "note": "0.7 per nm²; no bond to the surface; its class is unchecked against measurements", "r²SCAN+rVV10": -0.58, "rev-vdW-DF2": -0.48, "RPBE-D3": -0.53, "HSE06-D3": -0.63, "ωB97M-V": -0.63}, {"member": "SiMe3(NHSiMe3)", "note": "0.7 per nm²; no bond to the surface; its class is unchecked against measurements", "r²SCAN+rVV10": -0.58, "rev-vdW-DF2": -0.48, "RPBE-D3": -0.56, "HSE06-D3": -0.67, "ωB97M-V": -0.63}], "agreement": {"margin": 0.05, "all methods": {"on_each_member's_sign": {"agree": 8, "disagree": 0}, "on_each_pair's_order": {"agree": 10, "disagree": 0, "too_close_to_tell": 18}}, "rev-vdW-DF2 against r²SCAN+rVV10": {"on_each_member's_sign": {"agree": 8, "disagree": 0}, "on_each_pair's_order": {"agree": 11, "disagree": 0, "too_close_to_tell": 17}, "mean_difference": 0.0863, "mean_absolute_difference_as_percent_of_the_mean_size": 16.5, "mean_absolute_difference_in_changes_between_members_as_percent_of_their_mean_size": 28.4}, "RPBE-D3 against r²SCAN+rVV10": {"on_each_member's_sign": {"agree": 8, "disagree": 0}, "on_each_pair's_order": {"agree": 15, "disagree": 0, "too_close_to_tell": 13}, "mean_difference": 0.0362, "mean_absolute_difference_as_percent_of_the_mean_size": 6.9, "mean_absolute_difference_in_changes_between_members_as_percent_of_their_mean_size": 34.3}, "HSE06-D3 against r²SCAN+rVV10": {"on_each_member's_sign": {"agree": 8, "disagree": 0}, "on_each_pair's_order": {"agree": 18, "disagree": 0, "too_close_to_tell": 10}, "mean_difference": -0.0538, "mean_absolute_difference_as_percent_of_the_mean_size": 10.3, "mean_absolute_difference_in_changes_between_members_as_percent_of_their_mean_size": 24.2}, "ωB97M-V against r²SCAN+rVV10": {"on_each_member's_sign": {"agree": 8, "disagree": 0}, "on_each_pair's_order": {"agree": 19, "disagree": 0, "too_close_to_tell": 9}, "mean_difference": -0.0438, "mean_absolute_difference_as_percent_of_the_mean_size": 8.4, "mean_absolute_difference_in_changes_between_members_as_percent_of_their_mean_size": 15.7}}}]}